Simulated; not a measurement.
{"series": "Adsorption of HBr on H-ended (100) faces", "what_changes": "the semiconductor", "about": "These values are gathered from the members' own records, and the series may have further members that aren't given here. A pair of members is compared in the methods that have both. The methods disagree on it if two put it in opposite orders, each by more than any stated margin, and it's otherwise too close to tell if one is within that margin. Signs are counted likewise. A percentage is null where the mean size is within the margin. Agreement between methods doesn't show that they're right.", "quantities": [{"quantity": "adsorption energy, in eV", "methods_and_checks": ["Plane-wave PAW DFT, with one adsorbate in a periodic slab's cell. A learned potential proposed the poses, r²SCAN+rVV10 relaxed the best, and the other functionals took its lowest structure, which they relaxed again on metals and left as it was elsewhere, so another form may be lower in them. Each value is for the lowest structure found in which the adsorbate stays whole, counted from the clean slab and the free adsorbate, and is negative for binding. A member that reacted in every start, or in effect in its lowest structure, is missing. Reactions weren't searched for and no barrier was calculated, so a member with no remark on a lower product may be only metastable too. Members can also differ in their cell, as each one's coverage shows, and unlike surfaces in their slab's thickness and in how fully they're ended."], "members": [{"member": "diamond(100)-(2×1), with one H on each dimer atom", "note": "1.0 per nm²; no bond to the surface; its class is unchecked against measurements", "r²SCAN+rVV10": -0.18, "rev-vdW-DF2": -0.14, "RPBE-D3": -0.19, "HSE06-D3": -0.19, "ωB97M-V": -0.18}, {"member": "Si(100)-(2×1), with one H on each dimer atom", "note": "0.8 per nm²; no bond to the surface; its class is unchecked against measurements", "r²SCAN+rVV10": -0.17, "rev-vdW-DF2": -0.17, "RPBE-D3": -0.17, "HSE06-D3": -0.26, "ωB97M-V": -0.19}, {"member": "Si₀.₅Ge₀.₅(100)-(2×1), with one H on each dimer atom", "note": "0.8 per nm²; no bond to the surface; its class is unchecked against measurements", "r²SCAN+rVV10": -0.2, "rev-vdW-DF2": -0.19, "RPBE-D3": -0.21, "HSE06-D3": -0.29, "ωB97M-V": -0.22}, {"member": "Ge(100)-(2×1), with one H on each dimer atom", "note": "0.8 per nm²; no bond to the surface; its class is unchecked against measurements", "r²SCAN+rVV10": -0.21, "rev-vdW-DF2": -0.19, "RPBE-D3": -0.21, "HSE06-D3": -0.29, "ωB97M-V": -0.23}, {"member": "GaAs(100)-(2×2), ending in As dimers with one H each", "note": "0.8 per nm²; no bond to the surface; its class is unchecked against measurements", "r²SCAN+rVV10": -0.37, "rev-vdW-DF2": -0.31, "RPBE-D3": -0.36, "HSE06-D3": -0.46, "ωB97M-V": -0.33}, {"member": "InP(100)-(2×2), ending in P dimers with one H each", "note": "0.7 per nm²; H partly bonded to the surface's P at 1.96 Å; the search also met a lower product of a reaction, at -1.29 eV in r²SCAN+rVV10; its class is unchecked against measurements", "r²SCAN+rVV10": -0.48, "rev-vdW-DF2": -0.42, "RPBE-D3": -0.44, "HSE06-D3": -0.53, "ωB97M-V": -0.33}], "agreement": {"margin": 0.05, "all methods": {"on_each_member's_sign": {"agree": 6, "disagree": 0}, "on_each_pair's_order": {"agree": 8, "disagree": 0, "too_close_to_tell": 7}}, "rev-vdW-DF2 against r²SCAN+rVV10": {"on_each_member's_sign": {"agree": 6, "disagree": 0}, "on_each_pair's_order": {"agree": 9, "disagree": 0, "too_close_to_tell": 6}, "mean_difference": 0.0317, "mean_absolute_difference_as_percent_of_the_mean_size": 11.8, "mean_absolute_difference_in_changes_between_members_as_percent_of_their_mean_size": 22.1}, "RPBE-D3 against r²SCAN+rVV10": {"on_each_member's_sign": {"agree": 6, "disagree": 0}, "on_each_pair's_order": {"agree": 9, "disagree": 0, "too_close_to_tell": 6}, "mean_difference": 0.005, "mean_absolute_difference_as_percent_of_the_mean_size": 4.3, "mean_absolute_difference_in_changes_between_members_as_percent_of_their_mean_size": 14.6}, "HSE06-D3 against r²SCAN+rVV10": {"on_each_member's_sign": {"agree": 6, "disagree": 0}, "on_each_pair's_order": {"agree": 9, "disagree": 0, "too_close_to_tell": 6}, "mean_difference": -0.0683, "mean_absolute_difference_as_percent_of_the_mean_size": 25.5, "mean_absolute_difference_in_changes_between_members_as_percent_of_their_mean_size": 24.9}, "ωB97M-V against r²SCAN+rVV10": {"on_each_member's_sign": {"agree": 6, "disagree": 0}, "on_each_pair's_order": {"agree": 8, "disagree": 0, "too_close_to_tell": 7}, "mean_difference": 0.0217, "mean_absolute_difference_as_percent_of_the_mean_size": 15.5, "mean_absolute_difference_in_changes_between_members_as_percent_of_their_mean_size": 49.3}}}]}